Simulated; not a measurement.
{"subject": "Segregation of Mg to the Σ17 (530)[001] symmetric tilt boundary of Mo (bcc)", "series": ["Guests at the Σ17 (530)[001] symmetric tilt boundary of Mo (bcc), in which the guest changes", "Mg at the grain boundaries of Mo (bcc), in which the boundary changes", "Mg at the Σ17 (530)[001] symmetric tilt boundary of bcc metals, in which the host changes"], "method": "Plane-wave PAW r²SCAN, at a cutoff of 450 eV, with no spin–orbit coupling, zero-point energy or entropy. The periodic cell has 144 sites and one guest for every 0.87 nm² of the boundary, 9.5 Å from its images. Its size is fixed, and its second boundary, whose atoms are held, is 13.2 Å away. The learned potential PET-MAD proposed forms at the boundary from 22 starts. r²SCAN relaxed 6 of those forms, mostly the likeliest to be lowest. The perfect crystal, in a cell of 128 sites, was searched likewise. The starts had the guest both on sites and in holes, and an atom that it replaces goes to the perfect crystal. A guest beside a vacancy wasn't tried, and a large one may lie lower there. Relaxations ran to 0.015 eV/Å, looser than the program's default, on 4 k-points with a Gaussian smearing of 0.25 eV. Each energy is a single point on 25 k-points, at a smearing of 0.15 eV, with a search for lower electronic states, extrapolated to no smearing. In those the program solves a few k-points and interpolates to the rest, which isn't its default, and the search's trials take a coarser mesh. The other cells' meshes are about as dense. The other methods are such single points on r²SCAN's lowest structures, scaled to their own volume of Mo: PBEsol (300 eV, lengths × 0.9932) and RPBE (300 eV, lengths × 1.008). Neighbours are an element's atoms up to 1.25 times as far as its nearest. A segregation energy is a form's energy less that of the guest's lowest form in the perfect crystal, so a negative one means that the boundary binds it. Whether the guest would dissolve or precipitate isn't tested.", "known_errors": "In our tests on 14 cases in metals, twice the area moved the lowest segregation energy by 0.04 eV on average (6% of the mean size, and at most 0.20 eV), and the change in the work of separation by 0.05 eV on average (5% of the mean size, and at most 0.39 eV). Harder searches on other potentials found a form over 0.05 eV lower, in the bulk or at the boundary, in none of 40 random cases, and on the faces in 1 of 40.", "lab_check": "This sort missed its lab check, of segregation energies in metals. Differences between guests' enthalpies in one metal were off by 0.43 eV, or 139% of their measured size. The median of three of our higher-energy boundaries stood for a polycrystal. Ours is the lowest site's energy at 0 K, while a measurement is made hot, and averages over many sites.", "clean_boundary": {"method": "r²SCAN", "crystal": "bcc", "sigma": 17, "disorientation_deg": 28.07, "energy_J_m2": 2.053, "excess_volume_A": 0.22, "work_of_separation_J_m2": 4.55, "roomiest_hole_radius_A": 2.0, "roomiest_hole_radius_in_the_bulk_A": 1.76, "repeat_in_coincidence_cells": 1, "found_by": "A search of 2,924 trials on interatomic potentials, ranked by the learned PET-MAD, varied the grains' slide, the boundary's number of atoms and its repeat, at the crystal's composition. r²SCAN relaxed the lowest candidates, and this is the lowest of those that ended soundly, or the simplest that ties with it."}, "in_the_perfect_crystal": [{"form": "in place of Mo", "r²SCAN": {"site_without_the_guest": {"neighbours": "14 Mo at a mean 2.91 Å", "Voronoi_volume_A3": 15.6}, "guest_to_neighbours_A": {"Mo": [2.78, 2.78, 2.78, 2.78, 2.78, 2.78, 2.78, 2.78, 3.12, 3.12, 3.12, 3.12, 3.12, 3.12]}, "guest_Voronoi_volume_A3": 16.1, "largest_move_of_the_host_A": 0.05, "guest_Bader_charge_e": 1.56}}], "at_the_boundary": [{"form": "in place of Mo, 3.0 Å from the plane", "such_places_per_nm2": 6.91, "r²SCAN": {"site_without_the_guest": {"neighbours": "14 Mo at a mean 2.93 Å", "Voronoi_volume_A3": 16.2}, "guest_to_neighbours_A": {"Mo": [2.73, 2.78, 2.79, 2.83, 2.87, 2.92, 2.94, 2.95, 2.96, 3.1, 3.14, 3.14, 3.25, 3.26]}, "guest_Voronoi_volume_A3": 17.3, "largest_move_of_the_host_A": 0.39, "guest_Bader_charge_e": 1.56, "segregation_energy_eV": -0.36}}, {"form": "in place of Mo, 1.9 Å from the plane", "such_places_per_nm2": 6.91, "r²SCAN": {"site_without_the_guest": {"neighbours": "14 Mo at a mean 2.96 Å", "Voronoi_volume_A3": 16.7}, "guest_to_neighbours_A": {"Mo": [2.73, 2.77, 2.78, 2.89, 2.9, 2.91, 2.92, 3.0, 3.09, 3.12, 3.14, 3.23, 3.32, 3.32]}, "guest_Voronoi_volume_A3": 17.8, "largest_move_of_the_host_A": 0.23, "guest_Bader_charge_e": 1.55, "segregation_energy_eV": -0.36}}, {"form": "in place of Mo, 0.7 Å from the plane (the roomiest site)", "such_places_per_nm2": 6.91, "r²SCAN": {"site_without_the_guest": {"neighbours": "13 Mo at a mean 2.99 Å", "Voronoi_volume_A3": 17.6}, "guest_to_neighbours_A": {"Mo": [2.75, 2.8, 2.82, 2.84, 2.88, 2.91, 3.07, 3.08, 3.12, 3.15, 3.24, 3.28, 3.35]}, "guest_Voronoi_volume_A3": 18.4, "largest_move_of_the_host_A": 0.17, "guest_Bader_charge_e": 1.56, "segregation_energy_eV": -0.31}}, {"form": "in place of Mo, 0.5 Å from the plane", "such_places_per_nm2": 6.91, "r²SCAN": {"site_without_the_guest": {"neighbours": "8 Mo at a mean 2.73 Å", "Voronoi_volume_A3": 15.9}, "guest_to_neighbours_A": {"Mo": [2.53, 2.55, 2.76, 2.77, 2.83, 2.87, 2.89, 3.0, 3.02, 3.12, 3.12]}, "guest_Voronoi_volume_A3": 16.5, "largest_move_of_the_host_A": 0.15, "guest_Bader_charge_e": 1.53, "segregation_energy_eV": -0.09}}, {"form": "in place of Mo, 1.6 Å from the plane (the tightest site)", "such_places_per_nm2": 6.91, "r²SCAN": {"site_without_the_guest": {"neighbours": "8 Mo at a mean 2.71 Å", "Voronoi_volume_A3": 15.4}, "guest_to_neighbours_A": {"Mo": [2.52, 2.6, 2.72, 2.73, 2.74, 2.78, 2.93, 2.99, 3.0, 3.14, 3.15]}, "guest_Voronoi_volume_A3": 16.0, "largest_move_of_the_host_A": 0.14, "guest_Bader_charge_e": 1.54, "segregation_energy_eV": 0.15}}, {"form": "in place of Mo, 3.6 Å from the plane", "such_places_per_nm2": 6.91, "r²SCAN": {"site_without_the_guest": {"neighbours": "13 Mo at a mean 2.88 Å", "Voronoi_volume_A3": 15.5}, "guest_to_neighbours_A": {"Mo": [2.65, 2.72, 2.74, 2.75, 2.78, 2.79, 2.8, 2.84, 3.05, 3.06, 3.11, 3.13, 3.2]}, "guest_Voronoi_volume_A3": 16.0, "largest_move_of_the_host_A": 0.06, "guest_Bader_charge_e": 1.56, "segregation_energy_eV": 0.23}}], "lowest_form": {"segregation_energy_eV": {"r²SCAN": -0.36, "PBEsol": -0.29, "RPBE": -0.32}, "agreement": "The methods agree on the sign. In r²SCAN, PBEsol and RPBE the boundary binds the guest. They span 0.07 eV, or 19% of the largest."}, "cohesion": {"method": "The cell is parted at the weakest cut that was found for the clean boundary (others may be as weak) by 13 Å of vacuum, with a dipole correction, and relaxed. The change in the work of separation is the guest's energy on the faces less that in its lowest form at the boundary (Rice and Wang's measure), so a positive one strengthens it and a negative one embrittles it. This is ideal brittle parting, with no plasticity, and it matters only as far as the guest gathers there. r²SCAN relaxed 4 of the potential's forms on the faces.", "lab_check": "This sort passed its lab check, of the sign of a guest's effect on cohesion in metals. Most of those measurements are loose, and the size of the change is unchecked.", "with_the_guest_in_its_lowest_form_on_or_just_under_either_face": {"form": "in place of Mo, 0.4 Å beyond the outermost plane of a face", "r²SCAN": {"site_without_the_guest": {"neighbours": "7 Mo at a mean 2.79 Å"}, "guest_off_that_site_A": 0.51, "guest_to_neighbours_A": {"Mo": [2.87, 2.87, 2.94, 2.94, 3.17, 3.17, 3.21, 3.36]}, "largest_move_of_the_host_A": 0.09, "guest_Bader_charge_e": 1.32, "change_in_work_function_eV": -0.13, "segregation_energy_eV": -2.2}, "change_in_work_of_separation_eV_per_guest": {"r²SCAN": -1.84, "PBEsol": -1.96, "RPBE": -1.7}, "at_this_coverage": {"r²SCAN": {"J_m2": -0.34, "percent_of_the_clean_work": -7.5}}, "agreement": "The methods agree on the sign. In r²SCAN, PBEsol and RPBE it lowers the work of separation of the boundary. They span 0.26 eV, or 13% of the largest."}, "with_the_guest_left_where_that_cut_finds_it": "That cut misses the guest, which stays 2.5 Å under a face."}, "structure": {"about": "The lowest form at the boundary, relaxed in r²SCAN, in Å, from the guest outwards. The boundary is normal to z.", "cell": [[9.452, 0.0, 0.0], [4.726, 9.186, 0.0], [0.0, 0.0, 26.369]], "atoms": "Mg 0.00 0.00 0.00; Mo 1.50 -2.14 -0.79; Mo -1.57 2.26 0.33; Mo 1.61 2.26 0.34; Mo -1.69 -2.14 -0.78; Mo 1.54 0.59 -2.35; Mo -1.64 0.59 -2.34; Mo -1.24 -0.54 2.61; Mo 0.19 1.76 2.37; Mo -0.22 -2.67 1.26; Mo 1.91 -0.44 2.41; Mo 3.13 0.03 -0.14; Mo -3.14 0.03 -0.14; Mo -0.06 2.72 -1.79; Mo -0.07 -1.55 -2.87; Mo -2.93 1.76 2.36; Mo 2.93 -2.66 1.29; Mo -3.37 -2.66 1.29; Mo 3.38 1.78 2.38; Mo -0.09 -4.31 -1.29; Mo -0.18 4.40 0.95; Mo 3.09 2.76 -1.79; Mo 0.95 -2.80 3.41; Mo 3.09 -1.57 -2.90; Mo -3.21 2.76 -1.80; Mo -3.22 -1.57 -2.90; Mo -0.06 1.13 -4.50; Mo 0.63 -0.17 4.88; Mo -2.20 -2.83 3.44; Mo -4.44 -0.41 2.26; Mo -0.98 2.00 4.52; Mo 4.75 2.21 0.31; Mo 4.67 0.59 -2.33; Mo 1.50 -3.73 -3.43; Mo -4.82 -2.08 -0.75; Mo -1.65 -3.74 -3.43; Mo 1.50 -1.02 -5.05; Mo 2.97 4.37 0.98; Mo 1.52 3.30 -3.97; Mo 2.17 1.98 4.51; Mo -1.65 -1.02 -5.06; Mo -1.63 3.30 -3.97; Mo -2.53 -0.17 4.87; Mo -3.24 -4.28 -1.27; Mo 3.09 1.13 -4.49; Mo 0.99 4.17 3.58; Mo -3.21 1.13 -4.49; Mo -2.14 4.19 3.57; Mo -0.79 -2.32 5.48; Mo 3.78 -0.17 4.85; Mo 2.35 -2.32 5.47; Mo -0.07 -3.18 -5.58; Mo 4.17 4.19 3.56; Mo -5.34 -2.80 3.42; Mo 4.67 3.29 -3.97; Mo -4.80 -3.73 -3.41; Mo 1.53 1.66 -6.64; Mo -1.61 1.67 -6.64; Mo -4.80 -1.02 -5.04; Mo 0.70 2.54 6.55; Mo 3.08 -3.18 -5.59; Mo -0.88 0.35 7.09; Mo -3.95 -2.33 5.49; Mo -3.22 -3.18 -5.59; Mo -0.04 3.86 -6.10; Mo 5.32 1.96 4.50; Mo -0.13 -0.45 -7.25; Mo -2.45 2.54 6.55; Mo 2.28 0.34 7.08; Mo 0.77 -4.51 5.94; Mo 6.11 4.37 0.97; Mo -6.39 -4.28 -1.28; Mo 0.73 -1.81 7.60; Mo -2.38 -4.53 5.96; Mo 3.02 -0.45 -7.24; Mo 3.10 3.86 -6.11; Mo -3.28 -0.45 -7.24; Mo 3.85 2.54 6.55; Mo -4.03 0.34 7.09; Mo -2.43 -1.81 7.60; Mo 1.44 -2.65 -7.70; Mo 4.68 1.66 -6.65; Mo -1.71 -2.65 -7.70; Mo 0.08 2.25 -8.68; Mo -0.85 -3.97 8.14; Mo -0.86 3.06 8.70; Mo -5.53 -4.51 5.95; Mo 0.72 0.90 9.22; Mo 2.30 -3.97 8.14; Mo -3.07 2.25 -8.68; Mo -4.86 -2.65 -7.70; Mo 2.30 3.06 8.70; Mo 3.23 2.25 -8.68; Mo -1.54 4.39 -8.34; Mo 6.26 3.86 -6.11; Mo 1.61 4.39 -8.34; Mo -2.43 0.90 9.22; Mo -5.58 -1.81 7.60; Mo 1.20 0.02 -9.63; Mo -1.95 0.02 -9.63; Mo -0.85 -1.27 9.77; Mo -4.00 -3.97 8.14; Mo -0.33 -2.19 -9.76; Mo 3.87 0.90 9.22; Mo 2.30 -1.27 9.77; Mo 2.82 -2.19 -9.76; Mo 4.76 4.39 -8.34; Mo 4.35 0.02 -9.63; Mo -3.48 -2.19 -9.76; Mo -4.00 -1.27 9.78; Mo 5.44 3.07 8.70; Mo 0.72 -3.43 10.30; Mo -2.43 -3.43 10.30; Mo -1.11 2.40 -10.81; Mo 2.04 2.40 -10.81; Mo 0.71 3.60 10.86; Mo -0.86 1.44 11.39; Mo -2.44 3.60 10.85; Mo 2.29 1.43 11.39; Mo -1.16 -4.58 -10.93; Mo 0.75 -0.71 11.91; Mo 1.99 -4.58 -10.93; Mo 3.87 3.60 10.85; Mo 0.87 -2.34 -11.89; Mo -2.40 -0.71 11.91; Mo -5.58 -3.43 10.30; Mo 5.19 2.40 -10.81; Mo -0.75 -0.20 -12.23; Mo -2.28 -2.34 -11.89; Mo 2.40 -0.20 -12.23; Mo 3.90 -0.71 11.91; Mo -4.32 -4.58 -10.93; Mo 5.44 1.44 11.39; Mo -0.82 -2.92 12.44; Mo -3.90 -0.20 -12.23; Mo 2.33 -2.91 12.44; Mo 0.65 1.95 -12.86; Mo -2.50 1.95 -12.86; Mo -5.43 -2.34 -11.89; Mo -3.97 -2.91 12.44; Mo 3.80 1.95 -12.86; Mo -0.91 4.15 13.05; Mo 2.24 4.15 13.05; Mo 5.39 4.15 13.05"}, "run_times": ["relaxations with the learned potential PET-MAD, which propose the guest's sites, 3 runs (128 to 144 atoms): 91 to 144 s each on 16 vCPUs (AMD EPYC, Intel Xeon).", "r²SCAN relaxation, 12 runs (128 to 144 atoms): 177 to 713 s each on 8 vCPUs (AMD EPYC, Intel Xeon).", "r²SCAN single point, with a search for lower electronic states, in the DFT code, 8 runs (128 to 144 atoms): 340 to 2,801 s each on 16 vCPUs (AMD EPYC, Intel Xeon).", "r²SCAN single point, with a search for lower electronic states, in the DFT code, 3 runs (128 to 144 atoms): 39 to 94 s each on one H100.", "PBEsol stresses of the perfect crystal, for its lattice, in the DFT code (1 atoms): 5 s on 16 vCPUs (AMD EPYC).", "PBEsol single point, with a search for lower electronic states, in the DFT code, 4 runs (128 to 144 atoms): 26 to 38 s each on one H100.", "PBEsol single point, with a search for lower electronic states, in the DFT code (128 atoms): 144 s on 16 vCPUs (AMD EPYC).", "RPBE stresses of the perfect crystal, for its lattice, in the DFT code (1 atoms): 4 s on 16 vCPUs (AMD EPYC).", "RPBE single point, with a search for lower electronic states, in the DFT code, 3 runs (128 to 144 atoms): 25 to 32 s each on one H200.", "RPBE single point, with a search for lower electronic states, in the DFT code (128 atoms): 100 s on 16 vCPUs (AMD EPYC).", "PBEsol single point, with a search for lower electronic states, in the DFT code, 2 runs (144 atoms): 24 to 26 s each on one H200.", "RPBE single point, with a search for lower electronic states, in the DFT code, 3 runs (144 atoms): 27 to 38 s each on one H100.", "r²SCAN relaxation, in which at least one calculation stopped for want of memory: 581 s on 8 vCPUs (AMD EPYC).", "r²SCAN relaxation (144 atoms): 20 s on one H200.", "r²SCAN relaxation, 5 runs (144 to 145 atoms): 16 to 26 s each on one H100.", "r²SCAN single point, with a search for lower electronic states, in the DFT code (144 atoms): 78 s on one H200."]}